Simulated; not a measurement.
{"material": "Pm-3m HoMg(110) on R-3c LaAlO₃(11-20)", "family": "metals on semiconductors and insulators", "design": {"substrate": "LaAlO3", "film": "HoMg", "fit": 1}, "method": "One abrupt interface between two stoichiometric slabs in vacuum, at 0 K, with the film strained to the substrate. Indices are on the axes of each space group's standard setting. Each crystal was relaxed beforehand in r²SCAN+rVV10 in VASP. The learned potential PET-MAD ranked its faces and endings, and with D3 chose the arrangement, and but for magnetic metals and some other magnets set the film's thinning and inner displacements and each slab's far face, which DFT holds as they are. r²SCAN+rVV10 in our DFT code (PAW, 480 eV, dipole correction) relaxed up to 6 Å on each side of the interface, and the same atoms of each slab alone, for up to three pairs of endings. The values are those of the pair with the highest work of separation less the cost of its two cuts, which is the potential's less what the bare slabs gain in DFT. Band edges are those of the unstrained bulk crystals in HSE06, plus any spin–orbit shift from r²SCAN in VASP, lined up by the atoms' potentials in each slab's middle, and followed to the interface along any field there.", "check_against_measurements": {"summary": "The barriers were compared with published measurements on 249 pairs, whatever face was measured and with a pair's two barriers related by its measured gap, and were 0.45 eV off for electrons and 0.53 for holes (root mean square), with the largest misses on wide gaps. Their differences between two substrates under one metal beat predicting none, though for electrons only narrowly without the gaps of over 5 eV, but those between two metals on one substrate didn't: they were 0.44 eV off against 0.38, though 70% of those measured at 0.2 eV or more had the right sign. The works were compared with those of 62 pairs, mostly from liquid drops on ceramics or glass and then raised by 28% (the median by which the solid metals' calculated surface energies exceed their liquids' measured surface tensions), and were 0.76 J/m² too high on average, most of all on nitrides, SiC and diamond, and their differences were worse than predicting none (1.04 against 0.54 J/m²). The dipole is unchecked. Where two metals' barriers were calculated to differ by 0.65 eV or more, the measured difference was typically a third of that, so a ranking of metals is the calculation's, and may not hold in real contacts. The 25 electron barriers that were calculated at 0.6 eV or less, with 1.5 eV or more for holes, were 0.5 eV too low on average. About a fifth of the library was added after this comparison: most of its magnets, ordered alloys and semimetals, every crystal of over 24 atoms, and those with Pr, Nd or a noble gas. Eleven electron barriers with those metals, seven of them Cr's, were then 0.77 eV off, or 0.43 without Cr on BN, which was 2.2 eV too low. Three more were stopped unfinished.", "properties": {"electron barrier": {"bar": "missed, with an error in a change of substrate of 0.63 eV, against a bar of 0.40 and 1.31 for predicting no change", "least_change_taken_as_resolved": "0.65 eV"}, "hole barrier": {"bar": "missed, with an error in a change of substrate of 0.80 eV, against a bar of 0.40 and 1.71 for predicting no change", "least_change_taken_as_resolved": "0.8 eV"}}, "failed": {"a barrier's change between two metals on one substrate": "an error of 0.44 eV, against a bar of 0.40 and 0.38 for predicting no change", "work of separation": "an error in a change of 1.04 J/m², against a bar of 0.45 and 0.54 for predicting no change"}}, "known_limit": "Against measurements of liquid metals on crystals with a gap, this method's works of separation did worse than predicting no change. They are those of ideal, clean faces, and can be many times the measured ones, above all on diamond, SiC and nitrides. Where our DFT code holds a lanthanide's 4f shell in the core, it uses pslibrary's PAW files with an added f projector. That projector was set by agreement with VASP, so a repeat in VASP isn't wholly independent.", "warnings": ["The 4f electrons of Ho are held in the core, as for a trivalent atom, by pslibrary's PAW files with an added f projector that was set by agreement with VASP.", "Nothing tests how far the two crystals would react in time, or whether this interface could be grown. Other faces, endings or oxygen contents can give very different values."], "caution": "Some of these results are doubtful; see the notes after them.", "substrate": {"formula": "LaAlO3", "space_group": "R-3c", "lattice_lengths_A": [5.35, 5.35, 13.066], "face": "(11-20)", "cells_in_the_ending": 1, "outer_planes_before_relaxing": "O₂, La₂Al₂O at 1.4 Å, O at 1.6 Å, O₄ at 2.8 Å (the cut goes through a plane of O₄, and leaves it partly filled, with O₂)", "on_the_relaxed_bare_face": "each element's outermost atom lies at a depth of 0.0 Å for O, 0.9 Å for La and 1.1 Å for Al", "hse06_gap_eV": 5.24, "r2scan_rvv10_gap_without_spin_orbit_coupling_eV": 4.34, "spin_orbit_coupling_included": true, "bare_ionisation_energy_eV": 7.44, "bare_electron_affinity_eV": 2.2}, "film": {"formula": "HoMg", "space_group": "Pm-3m", "lattice_lengths_A": [3.764, 3.764, 3.764], "face": "(110)", "cells_in_the_ending": 1, "outer_planes_before_relaxing": "HoMg, HoMg at 2.7 Å", "on_the_relaxed_bare_face": "each element's outermost atom lies at a depth of 0.0 Å for Mg and 0.4 Å for Ho", "note": "The lattice lengths are the unstrained crystal's, and the bare levels the strained film's.", "bare_work_function_eV": 3.79}, "fit": "2 cells of HoMg(110) on 1 of LaAlO₃(11-20), with [1-10] along [1-10-1], in 40.4 Å² and 90 atoms; the film is strained by +0.5% and +0.2% in the plane and −0.1% along its normal", "values": {"electron_barrier_eV": 0.65, "hole_barrier_eV": 4.59, "work_of_separation_J_per_m2": 2.64, "shortest_distance_across_A": 2.11, "interface_dipole_eV": 0.94}, "standard_errors": {"work_of_separation_J_per_m2": 0.11, "electron_barrier_eV": 0.02, "hole_barrier_eV": 0.02, "interface_dipole_eV": 0.08, "shortest_distance_across_A": 0.02}, "definitions": {"electron_barrier_eV": "The substrate's conduction edge less the Fermi level.", "hole_barrier_eV": "The Fermi level less the substrate's valence edge.", "work_of_separation_J_per_m2": "The energy to part the interface into two relaxed slabs, with the film still strained.", "shortest_distance_across_A": "The shortest distance between an atom of the substrate and one of the film.", "interface_dipole_eV": "How far joining raises the film's levels against the substrate's, from where a common vacuum level puts them.", "standard_errors": "Rough allowances for tied endings, a field in a slab, charge in r²SCAN's bands or a semimetal's gap on the k-mesh. They aren't statistical, and leave out the method's own error."}, "search": ["the learned potential PET-MAD, with D3's dispersion, relaxed 30 placings of 3 pairs of endings, and has a work of separation of 2.66 J/m² for this one", "LaAlO₃ ends, before relaxing and in one cell of its face, in O₂, La₂Al₂O at 1.4 Å, O at 1.6 Å, O₄ at 2.8 Å (the cut goes through a plane of O₄, and leaves it partly filled, with O₂)", "HoMg ends, before relaxing and in one cell of its face, in HoMg, HoMg at 2.7 Å", "the potential has no spin, and was given Y in place of Ho"], "other_endings": ["in the same DFT with LaAlO₃ ending in another arrangement of the same planes, which ranks 0.05 J/m² behind: electron barrier 0.61 eV, hole barrier 4.64 eV, dipole +0.78 eV and work of separation 2.54 J/m², with a bare ionisation energy of 7.64 eV for LaAlO₃ and Mg–O nearest across (its joined cell's furthest atom, of Ho, moved 0.34 Å)", "in the same DFT with LaAlO₃ ending in O₂, La₂Al₂O at 1.2 Å, O at 1.4 Å, O₄ at 2.6 Å (the cut goes through a plane of O₄, and leaves it partly filled, with O₂), which ranks 0.07 J/m² behind: electron barrier 0.61 eV, hole barrier 4.63 eV, dipole +0.88 eV and work of separation 2.41 J/m², with a bare ionisation energy of 7.54 eV for LaAlO₃ and Mg–O nearest across (its joined cell's furthest atom, of Ho, moved 0.34 Å)", "another pair of endings ties with the first, in this ranking or in the potential's alone, so its values could have come first"], "bonding": "shortest distance across 2.11 Å (Mg–O, the film's atom first); contacts within 1.17 times their covalent radii and 0.7 Å of both atoms' shortest: Mg–O 5.0 per nm² at 2.11–2.12 Å, Ho–O 14.9 per nm² at 2.35–2.48 Å, Ho–Al 5.0 per nm² at 3.08 Å", "structure": {"cell_A": [[5.339, 0.0, 0.0], [-0.02, 7.558, 0.0], [0.0, 0.0, 44.8]], "symbols": "O O O La La Al Al O O O O O O La La Al Al O O O O O O La La Al Al O O O O O O La La Al Al O O O O O O La La Al Al O O O O O O La La Al Al O O O O O O La La Al Al O O O Ho Mg Ho Mg Ho Mg Ho Mg Ho Mg Ho Mg Ho Mg Ho Mg Ho Mg Ho Mg", "substrate_atoms": 70, "positions_from_the_learned_potential_A": [[1.66, 0.02, 7.16], [1.63, 3.77, 7.2], [5.16, 5.68, 8.01], [2.6, 5.68, 8.13], [2.6, 1.9, 8.15], [0.15, 7.53, 8.25], [0.14, 3.81, 8.27], [5.23, 1.88, 8.17], [3.91, 3.82, 9.36], [1.24, 7.45, 9.68], [3.96, 7.52, 9.44], [1.19, 3.87, 9.75], [2.65, 1.89, 10.75], [5.32, 1.88, 10.88], [5.28, 5.69, 10.9], [2.67, 3.77, 10.87], [2.66, 0.01, 10.87], [2.71, 5.67, 10.99], [1.33, 0.09, 12.23], [4.09, 3.67, 12.11], [1.44, 3.69, 12.33], [4.0, 0.1, 12.22], [5.32, 5.67, 13.4], [2.65, 5.67, 13.55], [2.66, 1.89, 13.55], [5.32, 7.56, 13.55], [5.33, 3.78, 13.55], [5.33, 1.89, 13.7], [3.92, 3.89, 14.81], [1.39, 7.45, 14.81], [4.06, 7.45, 14.96], [1.25, 3.89, 14.96], [2.66, 1.89, 16.07], [5.33, 1.89, 16.22], [5.32, 5.67, 16.22], [2.66, 3.78, 16.22], [2.65, 7.56, 16.22], [2.65, 5.67, 16.38], [1.26, 0.11, 17.49], [4.07, 3.67, 17.49], [1.4, 3.67, 17.64], [3.93, 0.11, 17.64], [5.32, 5.67, 18.75], [2.65, 5.67, 18.9], [2.66, 1.89, 18.9], [5.32, 7.56, 18.9], [5.33, 3.78, 18.9], [5.33, 1.89, 19.05], [3.97, 3.85, 20.24], [1.36, 7.48, 20.2], [4.05, 7.49, 20.33], [1.28, 3.86, 20.29], [2.67, 1.89, 21.52], [5.32, 1.9, 21.54], [5.32, 5.67, 21.56], [2.64, 3.79, 21.57], [2.64, 7.55, 21.57], [2.67, 5.67, 21.66], [1.27, 0.03, 22.87], [3.97, 3.74, 22.97], [1.31, 3.75, 22.93], [3.93, 0.04, 23.03], [5.3, 5.67, 24.25], [2.61, 5.67, 24.18], [2.62, 1.89, 24.16], [5.3, 0.01, 24.28], [5.3, 3.77, 24.29], [5.33, 1.89, 24.33], [1.31, 7.54, 25.58], [1.3, 3.81, 25.61], [0.33, 1.89, 37.49], [2.99, 3.78, 37.64], [3.0, 1.89, 34.96], [0.33, 3.78, 34.88], [0.33, 1.89, 32.24], [2.99, 3.78, 32.24], [3.05, 1.89, 29.6], [0.39, 3.78, 29.51], [0.24, 1.89, 26.71], [2.94, 3.78, 26.95], [0.32, 5.67, 37.49], [3.0, 0.0, 37.64], [2.99, 5.67, 34.96], [0.32, 7.56, 34.88], [0.32, 5.67, 32.24], [2.98, 7.56, 32.24], [3.04, 5.67, 29.6], [0.38, 7.55, 29.5], [0.23, 5.67, 26.7], [2.93, 7.56, 26.96]], "relaxed_positions_A": [[1.66, 0.02, 7.16], [1.63, 3.77, 7.2], [5.16, 5.68, 8.01], [2.6, 5.68, 8.13], [2.6, 1.9, 8.15], [0.15, 7.53, 8.25], [0.14, 3.81, 8.27], [5.23, 1.88, 8.17], [3.91, 3.82, 9.36], [1.24, 7.45, 9.68], [3.96, 7.52, 9.44], [1.19, 3.87, 9.75], [2.65, 1.89, 10.75], [5.32, 1.88, 10.88], [5.28, 5.69, 10.9], [2.67, 3.77, 10.87], [2.66, 0.01, 10.87], [2.71, 5.67, 10.99], [1.33, 0.09, 12.23], [4.09, 3.67, 12.11], [1.44, 3.69, 12.33], [4.0, 0.1, 12.22], [5.32, 5.67, 13.4], [2.65, 5.67, 13.55], [2.66, 1.89, 13.55], [5.32, 7.56, 13.55], [5.33, 3.78, 13.55], [5.33, 1.89, 13.7], [3.92, 3.89, 14.81], [1.39, 7.45, 14.81], [4.06, 7.45, 14.96], [1.25, 3.89, 14.96], [2.66, 1.89, 16.07], [5.33, 1.89, 16.22], [5.32, 5.67, 16.22], [2.66, 3.78, 16.22], [2.65, 7.56, 16.22], [2.65, 5.67, 16.38], [1.26, 0.11, 17.49], [4.07, 3.67, 17.49], [1.4, 3.67, 17.64], [3.93, 0.11, 17.64], [5.32, 5.67, 18.75], [2.65, 5.67, 18.9], [2.66, 1.89, 18.9], [5.32, 7.56, 18.9], [5.33, 3.78, 18.9], [5.33, 1.89, 19.05], [3.94, 3.87, 20.18], [1.39, 7.47, 20.16], [4.06, 7.47, 20.31], [1.27, 3.87, 20.29], [2.68, 1.89, 21.47], [5.33, 1.89, 21.57], [5.32, 5.67, 21.58], [2.65, 3.79, 21.57], [2.65, 7.55, 21.57], [2.66, 5.67, 21.67], [1.26, 0.06, 22.84], [4.03, 3.73, 22.9], [1.34, 3.72, 22.93], [3.95, 0.05, 22.99], [5.33, 5.67, 24.23], [2.69, 5.66, 24.26], [2.7, 1.89, 24.27], [5.36, 0.01, 24.23], [5.35, 3.77, 24.23], [5.33, 1.89, 24.33], [1.3, 7.54, 25.58], [1.28, 3.81, 25.64], [0.3, 1.89, 37.52], [2.96, 3.78, 37.67], [2.97, 1.89, 35.0], [0.3, 3.78, 34.91], [0.3, 1.89, 32.27], [2.96, 3.78, 32.27], [3.0, 1.89, 29.61], [0.33, 3.79, 29.5], [0.19, 1.89, 26.67], [2.87, 3.79, 27.02], [0.29, 5.67, 37.52], [2.97, 0.0, 37.67], [2.96, 5.67, 35.0], [0.29, 7.56, 34.91], [0.29, 5.67, 32.27], [2.95, 7.56, 32.27], [2.99, 5.67, 29.62], [0.32, 7.55, 29.49], [0.18, 5.67, 26.65], [2.87, 7.55, 27.01]], "largest_force_eV_per_A": 0.034}, "notes_on_the_results": {"warnings": ["LaAlO₃'s bare levels, and so the dipole, are those of its partly filled plane, and may be far from a real surface's. So may the line-up, where the crystals hardly bond."]}, "run_times": ["structure search with the learned potential PET-MAD and D3 (90 atoms): 214 s on 16 vCPUs (Intel Xeon).", "r²SCAN+rVV10 potentials and edges of a bulk crystal in our DFT code (10 atoms): 9 s on 16 vCPUs (Intel Xeon).", "HSE06 band edges of a bulk crystal in our DFT code (10 atoms): 6 s on 16 vCPUs (AMD EPYC).", "r²SCAN+rVV10 relaxation of a slab in our DFT code, 7 runs (20 to 90 atoms): 36 to 227 s each on 16 vCPUs (Intel Xeon).", "r²SCAN+rVV10 single point of a slab in our DFT code, 7 runs (20 to 90 atoms): 16 to 145 s each on 16 vCPUs (AMD EPYC, Intel Xeon)."]}